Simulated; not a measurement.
{"material": "amorphous As₃₄Ge₁₅Te₅₁", "family": "chalcogenide glasses", "design": {"Ge": 15, "As": 34, "Sb": 0, "Si": 0, "Ga": 0, "chalcogens": {"Te": 100}}, "nominal_atomic_percent": {"As": 34, "Ge": 15, "Te": 51.0}, "method": "One small cell of this glass, which a learned potential quenched from the melt. r²SCAN-D3 in the DFT code relaxed the atoms without spin, in a cell whose volume the potential had set, and HSE06 was run on the result. A gap lies between a cell's highest filled and lowest empty levels at Γ. The gap without tail states leaves about four orbitals per hundred atoms out of each band. The formation energy is from the elements' crystals, with no correction. The quench is many orders of magnitude faster than any real melt's, and the glass has no hydrogen or pores, so a deposited film may be denser or lighter. This composition may crystallise or unmix when it is really melted. In tests r²SCAN-D3 lowered the potential's resting cells by 20 to 75 meV/atom, so the potential's structures are approximate.", "check_against_measurements": "None of these values has been checked against measurements.", "atoms_in_the_cell": {"As": 26, "Ge": 12, "Te": 40}, "shows_crystalline_order": false, "formation_energy_ev_per_atom": 0.084, "r2scan_gap_ev": 0.54, "r2scan_gap_without_tail_states_ev": 1.049, "hse06_gap_ev": 0.813, "hse06_gap_without_tail_states_ev": 1.401, "relaxation": {"converged": true, "steps": 18, "energy_change_ev": -2.399, "largest_force_left_ev_per_angstrom": 0.038}, "structure_from_the_learned_potential": {"cubic_cell_side_angstrom": 13.642, "positions_angstrom": {"As": [[5.809, 5.793, 5.839], [12.191, 3.627, 7.314], [6.745, 5.286, 3.589], [3.796, 12.389, 11.231], [1.303, 5.242, 9.294], [5.001, 3.849, 8.747], [12.659, 12.014, 0.874], [12.506, 4.805, 9.497], [3.858, 11.575, 13.639], [0.847, 5.3, 13.51], [12.696, 8.917, 5.972], [6.168, 9.965, 2.438], [13.491, 8.649, 8.318], [0.484, 10.774, 12.891], [1.04, 0.358, 1.428], [2.896, 8.302, 1.113], [3.027, 2.292, 13.247], [4.975, 3.47, 6.259], [6.065, 10.446, 13.634], [2.446, 2.358, 2.031], [4.233, 10.688, 7.612], [9.731, 3.158, 7.906], [10.304, 8.744, 6.52], [1.421, 6.951, 7.471], [11.664, 7.101, 9.211], [12.127, 6.075, 13.348]], "Ge": [[0.488, 13.351, 3.723], [12.596, 7.563, 11.434], [7.396, 6.854, 9.127], [8.093, 10.62, 8.457], [10.338, 8.624, 1.659], [7.301, 2.954, 9.707], [1.984, 1.691, 7.27], [6.556, 3.73, 0.279], [12.754, 1.928, 0.866], [9.569, 11.6, 3.516], [8.678, 4.323, 4.758], [9.002, 4.686, 1.032]], "Te": [[2.614, 13.357, 5.344], [0.639, 3.02, 12.193], [6.565, 9.373, 6.735], [3.085, 6.203, 2.754], [9.183, 8.755, 4.069], [1.548, 7.109, 11.214], [10.272, 11.289, 7.172], [8.934, 0.868, 13.449], [5.108, 8.0, 13.338], [4.199, 4.673, 13.075], [4.766, 0.068, 1.185], [12.205, 0.965, 4.903], [8.574, 1.967, 5.871], [6.524, 1.646, 12.107], [10.48, 3.164, 12.948], [10.652, 4.854, 3.184], [9.836, 11.053, 0.806], [4.001, 9.983, 10.162], [9.191, 5.615, 7.035], [3.963, 7.502, 4.999], [11.98, 10.082, 11.552], [13.31, 6.403, 5.561], [0.252, 3.876, 2.346], [5.42, 13.069, 7.403], [12.847, 7.931, 1.454], [7.165, 12.828, 9.503], [8.915, 7.164, 0.033], [1.194, 12.792, 11.333], [3.367, 1.92, 9.532], [3.547, 10.239, 2.84], [13.163, 1.355, 8.196], [13.302, 10.925, 3.174], [2.415, 3.82, 5.792], [4.698, 6.502, 9.193], [10.701, 0.847, 2.578], [5.999, 2.892, 2.764], [1.568, 11.377, 7.084], [8.416, 8.976, 10.429], [6.938, 12.306, 3.313], [8.093, 5.103, 11.006]]}}, "structure_relaxed_by_dft": {"cubic_cell_side_angstrom": 13.642, "positions_angstrom": {"As": [[5.935, 5.607, 5.848], [12.394, 3.646, 7.21], [6.984, 4.944, 3.651], [3.58, 12.287, 11.173], [1.299, 5.526, 9.192], [5.155, 3.776, 8.865], [12.684, 12.04, 0.891], [12.517, 4.921, 9.352], [3.626, 11.414, 13.568], [0.728, 5.388, 13.418], [12.655, 8.881, 5.83], [6.299, 10.01, 2.228], [13.23, 8.784, 8.249], [0.183, 10.553, 12.884], [1.487, 0.45, 1.456], [3.042, 8.112, 1.247], [2.946, 2.61, 13.047], [5.057, 3.339, 6.392], [5.957, 10.633, 13.495], [2.362, 2.708, 1.844], [4.257, 10.674, 7.361], [10.111, 2.781, 7.994], [10.294, 8.597, 6.394], [1.358, 7.281, 7.461], [11.459, 7.099, 9.042], [12.013, 6.211, 13.315]], "Ge": [[0.637, 13.499, 3.732], [12.365, 7.607, 11.258], [7.317, 7.027, 9.145], [8.085, 10.506, 8.587], [10.292, 8.588, 1.807], [7.429, 2.945, 9.867], [2.05, 1.794, 7.275], [6.592, 3.86, 0.385], [12.423, 1.826, 0.66], [9.642, 11.719, 3.704], [8.898, 4.136, 4.97], [9.004, 4.72, 1.562]], "Te": [[2.496, 13.243, 5.662], [0.713, 3.307, 11.856], [6.55, 9.29, 6.861], [3.88, 5.855, 2.355], [9.008, 8.915, 4.083], [1.353, 7.364, 11.086], [10.314, 11.046, 7.29], [9.102, 1.004, 12.924], [4.943, 8.271, 12.995], [4.293, 4.879, 12.896], [4.062, 13.481, 1.496], [12.228, 1.031, 4.821], [8.954, 1.663, 5.916], [6.503, 1.732, 12.319], [10.521, 3.457, 13.052], [10.83, 5.209, 3.615], [10.123, 11.139, 1.019], [4.237, 10.041, 9.925], [8.925, 5.059, 7.448], [3.811, 6.865, 5.036], [11.603, 10.045, 11.579], [13.374, 6.35, 5.583], [0.006, 3.887, 2.031], [5.561, 12.985, 7.121], [12.814, 7.878, 1.529], [7.22, 12.888, 9.274], [8.761, 7.156, 0.337], [0.963, 12.519, 11.271], [3.464, 1.886, 9.506], [3.737, 9.967, 2.93], [13.311, 1.363, 8.231], [13.565, 11.022, 3.14], [2.537, 4.001, 5.97], [4.544, 6.338, 9.155], [10.561, 1.08, 2.605], [6.023, 2.655, 2.755], [1.221, 11.606, 7.455], [8.261, 9.051, 10.712], [7.028, 12.322, 3.179], [8.125, 5.211, 11.011]]}}, "run_times": ["a learned potential's quench at 0.5 K/ps in LAMMPS, 4 melts to a run, 4 runs (400 atoms): 5,594 to 6,909 s each on 4 vCPUs (AMD EPYC).", "a learned potential's quench of 6 small cells in LAMMPS (82 atoms): 237 s on 4 vCPUs (AMD EPYC).", "r²SCAN-D3 relaxation, 6 runs (78 to 82 atoms): 139 to 292 s each on 16 vCPUs (AMD EPYC).", "r²SCAN-D3 single point, 6 runs (78 to 82 atoms): 9 to 36 s each on 16 vCPUs (AMD EPYC, Intel Xeon).", "HSE06 single point, 6 runs (78 to 82 atoms): 24 to 46 s each on 16 vCPUs (AMD EPYC, Intel Xeon)."]}